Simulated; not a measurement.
{"formula": "CoTa2Se5", "space_group": "Cmcm", "property": "plasma frequency and Fermi velocity", "method": {"name": "r²SCAN+rVV10", "program": "The DFT code and BoltzTraP2 26.3.1", "known_error": "In our tests on 28 metals, its plasma frequencies missed the measured ones by 13% in the median and were mostly too high, most of all in the magnets Fe and FeSn, at 1.7 and 2.6 times the measured."}, "notes": ["BoltzTraP2 interpolated the bands from 5335 irreducible k-points. The sums over the Fermi surface are at 300 K, without spin–orbit coupling. The plasma frequency is Drude's, unscreened. All electrons are taken to have one mean free path λ, which isn't calculated. Correlations that make electrons heavier are left out.", "These are the figures of the magnetic order that is given, and can change much with that order.", "The remaining notes are on the crystal's structure and ground state.", "Without a U, r²SCAN+rVV10 can turn an insulating sulfide or selenide with moments into a metal, as r²SCAN did GaV₄S₈ in our tests, though most such metals had no gap in HSE06 either.", "r²SCAN+rVV10 can give a metal moments that are too large, or that the real one lacks, and can choose the wrong order."], "caution": "The crystal's structure or ground state is in some doubt; see the notes after the results.", "structure": {"cell": {"a": 3.446, "b": 13.044, "c": 15.673}, "sites": [["Co", "4c", 0, 0.2004, 0.25], ["Ta", "8f", 0, 0.2791, 0.6117], ["Se", "4c", 0, 0.8271, 0.25], ["Se", "8f", 0, 0.0804, 0.1386], ["Se", "8f", 0, 0.3517, 0.0483]], "relaxed_in": "r²SCAN+rVV10", "starting_structure": "a guess, made by putting other elements into another crystal's structure, and relaxing or resizing it with learned potentials"}, "values": {"plasma_frequency_eV": 1.68, "rms_fermi_velocity_1e5_m_per_s": 3.23, "resistivity_times_mean_free_path_1e-16_ohm_m2": 64.0, "lowest_plasma_frequency_eV": 0.46, "highest_plasma_frequency_eV": 2.71, "resistivity_times_mean_free_path_along_best_axis_1e-16_ohm_m2": 26.8, "resistivity_times_mean_free_path_along_worst_axis_1e-16_ohm_m2": 443, "spin_polarisation_of_current_percent": 10}, "ground_state": {"method": "r²SCAN+rVV10", "program": "dft", "energy_above_hull_meV_per_atom": 0, "magnetic_order": "ferromagnetic", "kind_of_order_is_decided_in_this_method": false}, "notes_on_the_results": {"notes": ["The plasma frequency is 2.71 eV along a, 0.95 along c and 0.46 along b, with a root mean square of 1.68.", "The resistivity times λ is 26.8 × 10⁻¹⁶ Ω m² along a, 137 along c and 443 along b, with a harmonic mean of 64.0.", "The mean plasma frequency is 1.24 eV for the majority spin and 1.13 eV for the minority spin, which add in squares. In these sums the two spins have 0.04 and 0.19 states per eV and atom, with root-mean-square velocities of 5.61 and 2.40 × 10⁵ m/s. With one relaxation time, the current's spin polarisation is 10%, in favour of the majority spin.", "The remaining notes are on the crystal's structure and ground state.", "The magnetic order is undecided, since the lowest states are too close to rank with confidence."]}, "run_times": {"this_property": ["r²SCAN+rVV10 single point with band energies, 25 runs (16 atoms, 324 k-points, spin-polarised): from 60 s (bands at 68 k-points) to 2.6 min (bands at 485 k-points) on 16 vCPUs (AMD EPYC), summing to 49 min.", "BoltzTraP2, band interpolation and Boltzmann transport, 5 runs (16 atoms, 14 bands): from 3 s (68 irreducible k-points) to 24 s (1,930 irreducible k-points) on 4 vCPUs (AMD EPYC), summing to 40 s.", "BoltzTraP2, band interpolation and Boltzmann transport (16 atoms, 15 bands, 5,335 irreducible k-points): 89 s on 32 vCPUs (AMD EPYC).", "Together these used 14 vCPU-hours."]}}